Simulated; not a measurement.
{"material": "R-3m CaCN₂(01-12) on P6₃mc GaN(11-20)", "family": "junctions of semiconductors and insulators", "design": {"substrate": "GaN", "film": "CaCN2", "fit": 1}, "method": "One abrupt interface between two stoichiometric slabs in vacuum, at 0 K, with the film strained to the substrate. Each crystal was relaxed beforehand in r²SCAN+rVV10 in VASP. The learned potential PET-MAD ranked its faces and endings, and with D3 chose the arrangement, and but for a ferromagnet set the film's thinning and inner displacements and each slab's far face, which DFT holds as they are. r²SCAN+rVV10 in our DFT code (PAW, 480 eV, dipole correction) relaxed up to 6 Å on each side of the interface, and the same atoms of each slab alone, for up to three pairs of endings. The values are those of the pair with the highest work of separation less what its two cuts cost in the potential. Band edges are those of the unstrained bulk crystals in HSE06, plus any spin–orbit shift from r²SCAN in VASP, lined up by the atoms' potentials in each slab's middle, and followed to the interface along any field there.", "check_against_measurements": {"summary": "The valence offsets were compared with published measurements on 103 pairs, whatever face was measured, and the conduction offsets on 40, many of them derived from measured gaps. They were 0.91 and 0.93 eV off (root mean square). Half of the valence offsets were within 0.38 eV, but 19 missed by over 1 eV, and the worst by 3.9 eV. Sorted afterwards, those with a face that is said to be made neutral by a partly filled plane, or with a warning of a field, did no better than predicting no change, and those with a gap of over 6 eV were about 1.2 eV off. The work and the dipole are unchecked. About a fifth of the library was added after this comparison: most of its magnets, ordered alloys and semimetals, every crystal of over 24 atoms, and those with Pr, Nd or a noble gas.", "properties": {"valence offset": {"bar": "missed, with a mean error in a change of 0.92 eV, against a bar of 0.35 and 1.76 for predicting no change", "least_change_taken_as_resolved": "0.95 eV"}, "conduction offset": {"bar": "missed, with a mean error in a change of 0.70 eV, against a bar of 0.35 and 1.42 for predicting no change", "least_change_taken_as_resolved": "0.95 eV"}}}, "known_limit": "Our DFT code often warns that a k-mesh, which is shifted off Γ, lacks the crystal's symmetry. For 107 bulk crystals with that warning, the HSE06 gaps were within 0.1 eV of VASP's. Its effect on the slabs is untested.", "warnings": ["Nothing tests whether the two crystals would react, or whether this interface could be grown. Other faces, endings or oxygen contents can give very different values."], "caution": "Some of these results are doubtful; see the notes after them.", "substrate": {"formula": "GaN", "space_group": "P6_3mc", "lattice_lengths_A": [3.182, 3.182, 5.183], "face": "(11-20)", "cells_in_the_ending": 1, "outer_planes_before_relaxing": "Ga₂N₂, Ga₂N₂ at 1.6 Å", "hse06_gap_eV": 3.2, "spin_orbit_coupling_included": true, "bare_ionisation_energy_eV": 6.62, "bare_electron_affinity_eV": 3.42}, "film": {"formula": "CaCN2", "space_group": "R-3m", "lattice_lengths_A": [3.667, 3.667, 14.834], "face": "(01-12)", "cells_in_the_ending": 1, "outer_planes_before_relaxing": "N, CaC at 0.5 Å, N at 1.0 Å, N at 2.9 Å", "hse06_gap_eV": 4.85, "spin_orbit_coupling_included": false, "bare_ionisation_energy_eV": 5.56, "bare_electron_affinity_eV": 0.7}, "fit": "3 cells of CaCN₂(01-12) on 2 of GaN(11-20), with [01-1-1] along [0001], in 57.1 Å² and 180 atoms; the film is strained by +0.2% and −3.6% in the plane and +3.5% along its normal", "values": {"valence_offset_eV": 0.22, "conduction_offset_eV": 1.87, "work_of_separation_J_per_m2": 0.83, "shortest_distance_across_A": 2.04, "interface_dipole_eV": -0.85, "alignment": "staggered (type II), with the lower conduction edge in GaN and the higher valence edge in CaCN₂"}, "standard_errors": {}, "definitions": {"valence_offset_eV": "The film's valence edge less the substrate's.", "conduction_offset_eV": "The film's conduction edge less the substrate's.", "work_of_separation_J_per_m2": "The energy to part the interface into two relaxed slabs, with the film still strained.", "shortest_distance_across_A": "The shortest distance between an atom of the substrate and one of the film.", "interface_dipole_eV": "How far joining raises the film's levels against the substrate's, from where a common vacuum level puts them."}, "search": ["the learned potential PET-MAD, with D3's dispersion, relaxed 32 placings, and has a work of separation of 0.80 J/m² for this one", "GaN ends, before relaxing and in one cell of its face, in Ga₂N₂, Ga₂N₂ at 1.6 Å", "CaCN₂ ends, before relaxing and in one cell of its face, in N, CaC at 0.5 Å, N at 1.0 Å, N at 2.9 Å"], "other_endings": [], "bonding": "shortest distance across 2.04 Å (N–Ga, the film's atom first); contacts within 1.17 times their covalent radii and 0.7 Å of both atoms' shortest: N–Ga 3.5 per nm² at 2.04–2.07 Å, Ca–N 3.5 per nm² at 2.59–2.65 Å, Ca–Ga 3.5 per nm² at 3.06–3.12 Å", "structure": {"cell_A": [[5.183, 0.0, 0.0], [0.0, 11.024, 0.0], [0.0, 0.0, 51.84]], "symbols": "Ga Ga N N Ga Ga N N Ga Ga N N Ga Ga N N Ga Ga N N Ga Ga N N Ga Ga N N Ga Ga N N Ga Ga N N Ga Ga N N Ga Ga N N Ga Ga N N Ga Ga N N Ga Ga N N Ga Ga N N Ga Ga N N Ga Ga N N Ga Ga N N Ga Ga N N Ga Ga N N Ga Ga N N Ga Ga N N Ga Ga N N Ga Ga N N N Ca C N N Ca C N N Ca C N N Ca C N N Ca C N N Ca C N N Ca C N N Ca C N N Ca C N N Ca C N N Ca C N N Ca C N N Ca C N N Ca C N N Ca C N N Ca C N N Ca C N N Ca C N N Ca C N N Ca C N N Ca C N", "substrate_atoms": 96, "positions_from_the_learned_potential_A": [[5.06, 0.73, 6.91], [2.46, 4.78, 6.9], [3.25, 0.93, 6.68], [0.66, 4.57, 6.68], [5.18, 3.65, 8.23], [2.59, 1.86, 8.23], [3.23, 3.68, 8.26], [0.64, 1.84, 8.26], [5.18, 0.91, 9.88], [2.59, 4.6, 9.88], [3.22, 0.93, 9.85], [0.63, 4.58, 9.85], [5.18, 3.67, 11.45], [2.59, 1.84, 11.45], [3.23, 3.67, 11.45], [0.64, 1.84, 11.45], [5.18, 0.92, 13.04], [2.59, 4.59, 13.04], [3.23, 0.92, 13.04], [0.64, 4.59, 13.04], [5.18, 3.67, 14.63], [2.59, 1.84, 14.63], [3.23, 3.67, 14.63], [0.64, 1.84, 14.63], [5.18, 0.92, 16.22], [2.59, 4.59, 16.22], [3.23, 0.92, 16.22], [0.64, 4.59, 16.22], [5.18, 3.67, 17.81], [2.59, 1.84, 17.81], [3.23, 3.67, 17.81], [0.64, 1.84, 17.81], [0.0, 0.92, 19.4], [2.59, 4.59, 19.41], [3.23, 0.91, 19.39], [0.64, 4.59, 19.41], [5.18, 3.67, 21.01], [2.58, 1.85, 20.94], [3.22, 3.68, 21.0], [0.63, 1.83, 20.99], [0.01, 0.94, 22.64], [2.58, 4.6, 22.63], [3.24, 0.92, 22.54], [0.63, 4.59, 22.61], [5.09, 3.67, 24.19], [2.47, 2.03, 23.85], [3.19, 3.69, 24.22], [0.66, 1.9, 24.15], [5.06, 6.24, 6.91], [2.46, 10.3, 6.9], [3.25, 6.45, 6.68], [0.66, 10.09, 6.68], [5.18, 9.17, 8.23], [2.59, 7.37, 8.23], [3.23, 9.19, 8.26], [0.64, 7.35, 8.26], [5.18, 6.42, 9.88], [2.59, 10.11, 9.88], [3.22, 6.44, 9.85], [0.63, 10.09, 9.85], [5.18, 9.19, 11.45], [2.59, 7.35, 11.45], [3.23, 9.19, 11.45], [0.64, 7.35, 11.45], [5.18, 6.43, 13.04], [2.59, 10.11, 13.04], [3.23, 6.43, 13.04], [0.64, 10.11, 13.04], [5.18, 9.19, 14.63], [2.59, 7.35, 14.63], [3.23, 9.19, 14.63], [0.64, 7.35, 14.63], [5.18, 6.43, 16.22], [2.59, 10.11, 16.22], [3.23, 6.43, 16.22], [0.64, 10.11, 16.22], [5.18, 9.19, 17.81], [2.59, 7.35, 17.81], [3.23, 9.19, 17.81], [0.64, 7.35, 17.81], [0.01, 6.43, 19.4], [2.59, 10.11, 19.4], [3.24, 6.42, 19.37], [0.64, 10.1, 19.41], [0.0, 9.2, 21.02], [2.6, 7.36, 20.91], [3.23, 9.19, 20.98], [0.65, 7.36, 20.99], [0.04, 6.41, 22.6], [2.58, 10.14, 22.59], [3.27, 6.41, 22.51], [0.63, 10.12, 22.64], [5.12, 9.08, 24.16], [2.51, 7.58, 23.75], [3.23, 9.23, 24.14], [0.73, 7.33, 24.14], [4.9, 1.72, 45.16], [3.49, 10.91, 44.6], [0.83, 1.72, 44.67], [1.95, 1.72, 44.16], [3.85, 10.91, 42.24], [2.33, 1.72, 41.7], [4.93, 10.91, 41.66], [0.83, 3.56, 41.08], [2.83, 1.77, 39.29], [1.3, 10.87, 38.69], [3.89, 1.69, 38.69], [4.96, 1.6, 38.08], [1.63, 10.96, 36.27], [0.1, 1.69, 35.66], [2.69, 10.88, 35.66], [3.75, 3.44, 35.06], [0.42, 1.77, 33.25], [4.08, 10.87, 32.64], [1.49, 1.69, 32.64], [2.55, 1.6, 32.04], [4.5, 10.82, 30.21], [2.96, 1.64, 29.61], [0.42, 10.77, 29.68], [1.58, 3.63, 29.1], [3.36, 1.57, 27.15], [1.9, 10.85, 26.74], [4.59, 1.62, 27.11], [0.6, 1.68, 27.11], [4.9, 5.39, 45.16], [3.49, 3.56, 44.6], [0.83, 5.4, 44.67], [1.95, 5.4, 44.16], [3.85, 3.56, 42.24], [2.33, 5.4, 41.7], [4.93, 3.56, 41.66], [0.83, 7.23, 41.08], [2.83, 5.45, 39.29], [1.3, 3.52, 38.69], [3.89, 5.36, 38.69], [4.96, 5.28, 38.08], [1.63, 3.61, 36.27], [0.1, 5.36, 35.66], [2.69, 3.53, 35.66], [3.75, 7.12, 35.06], [0.42, 5.45, 33.25], [4.08, 3.52, 32.64], [1.49, 5.36, 32.64], [2.55, 5.28, 32.04], [4.56, 3.49, 30.17], [3.06, 5.35, 29.64], [0.48, 3.56, 29.64], [1.44, 7.1, 28.98], [3.42, 5.52, 27.05], [2.04, 3.43, 26.67], [4.41, 5.15, 26.45], [0.26, 4.8, 25.86], [4.9, 9.07, 45.16], [3.49, 7.23, 44.6], [0.83, 9.07, 44.67], [1.95, 9.07, 44.16], [3.85, 7.24, 42.24], [2.33, 9.07, 41.7], [4.93, 7.24, 41.66], [0.83, 10.91, 41.08], [2.83, 9.12, 39.29], [1.3, 7.2, 38.69], [3.89, 9.04, 38.69], [4.96, 8.95, 38.08], [1.63, 7.28, 36.27], [0.1, 9.04, 35.66], [2.69, 7.2, 35.66], [3.75, 10.79, 35.06], [0.42, 9.12, 33.25], [4.08, 7.2, 32.64], [1.49, 9.04, 32.64], [2.55, 8.95, 32.04], [4.53, 7.17, 30.26], [2.99, 8.96, 29.69], [0.4, 7.14, 29.64], [1.53, 10.71, 29.15], [3.3, 8.85, 27.28], [1.53, 7.12, 26.61], [4.35, 9.08, 26.73], [0.24, 9.28, 26.14]], "relaxed_positions_A": [[5.06, 0.73, 6.91], [2.46, 4.78, 6.9], [3.25, 0.93, 6.68], [0.66, 4.57, 6.68], [5.18, 3.65, 8.23], [2.59, 1.86, 8.23], [3.23, 3.68, 8.26], [0.64, 1.84, 8.26], [5.18, 0.91, 9.88], [2.59, 4.6, 9.88], [3.22, 0.93, 9.85], [0.63, 4.58, 9.85], [5.18, 3.67, 11.45], [2.59, 1.84, 11.45], [3.23, 3.67, 11.45], [0.64, 1.84, 11.45], [5.18, 0.92, 13.04], [2.59, 4.59, 13.04], [3.23, 0.92, 13.04], [0.64, 4.59, 13.04], [5.18, 3.67, 14.63], [2.59, 1.84, 14.63], [3.23, 3.67, 14.63], [0.64, 1.84, 14.63], [5.18, 0.92, 16.22], [2.59, 4.59, 16.22], [3.23, 0.92, 16.22], [0.64, 4.59, 16.22], [5.18, 3.67, 17.81], [2.59, 1.84, 17.81], [3.23, 3.67, 17.81], [0.64, 1.84, 17.81], [0.0, 0.92, 19.41], [2.59, 4.59, 19.41], [3.23, 0.92, 19.39], [0.64, 4.59, 19.41], [5.18, 3.67, 21.01], [2.58, 1.86, 20.94], [3.22, 3.69, 21.01], [0.64, 1.83, 20.99], [0.01, 0.94, 22.64], [2.57, 4.61, 22.64], [3.25, 0.92, 22.54], [0.63, 4.59, 22.61], [5.09, 3.67, 24.19], [2.48, 2.03, 23.86], [3.19, 3.7, 24.23], [0.67, 1.91, 24.15], [5.06, 6.24, 6.91], [2.46, 10.3, 6.9], [3.25, 6.45, 6.68], [0.66, 10.09, 6.68], [5.18, 9.17, 8.23], [2.59, 7.37, 8.23], [3.23, 9.19, 8.26], [0.64, 7.35, 8.26], [5.18, 6.42, 9.88], [2.59, 10.11, 9.88], [3.22, 6.44, 9.85], [0.63, 10.09, 9.85], [5.18, 9.19, 11.45], [2.59, 7.35, 11.45], [3.23, 9.19, 11.45], [0.64, 7.35, 11.45], [5.18, 6.43, 13.04], [2.59, 10.11, 13.04], [3.23, 6.43, 13.04], [0.64, 10.11, 13.04], [5.18, 9.19, 14.63], [2.59, 7.35, 14.63], [3.23, 9.19, 14.63], [0.64, 7.35, 14.63], [5.18, 6.43, 16.22], [2.59, 10.11, 16.22], [3.23, 6.43, 16.22], [0.64, 10.11, 16.22], [5.18, 9.19, 17.81], [2.59, 7.35, 17.81], [3.23, 9.19, 17.81], [0.64, 7.35, 17.81], [0.01, 6.43, 19.4], [2.59, 10.11, 19.4], [3.24, 6.42, 19.38], [0.64, 10.1, 19.42], [0.0, 9.2, 21.02], [2.6, 7.36, 20.92], [3.23, 9.2, 20.99], [0.65, 7.36, 20.99], [0.03, 6.42, 22.61], [2.58, 10.15, 22.59], [3.27, 6.42, 22.53], [0.63, 10.13, 22.65], [5.1, 9.09, 24.16], [2.5, 7.6, 23.76], [3.22, 9.25, 24.16], [0.71, 7.34, 24.14], [4.88, 1.7, 45.1], [3.47, 10.88, 44.54], [0.81, 1.7, 44.6], [1.93, 1.7, 44.09], [3.83, 10.89, 42.17], [2.31, 1.7, 41.64], [4.91, 10.89, 41.59], [0.81, 3.54, 41.02], [2.81, 1.75, 39.23], [1.28, 10.85, 38.62], [3.87, 1.67, 38.62], [4.93, 1.58, 38.02], [1.61, 10.94, 36.21], [0.08, 1.66, 35.6], [2.67, 10.85, 35.6], [3.73, 3.42, 34.99], [0.4, 1.75, 33.18], [4.06, 10.85, 32.58], [1.46, 1.67, 32.58], [2.53, 1.58, 31.97], [4.49, 10.81, 30.16], [2.94, 1.61, 29.55], [0.41, 10.75, 29.63], [1.57, 3.61, 29.07], [3.38, 1.54, 27.09], [1.94, 10.81, 26.64], [4.62, 1.59, 27.08], [0.63, 1.65, 27.11], [4.88, 5.37, 45.1], [3.47, 3.53, 44.54], [0.81, 5.37, 44.6], [1.93, 5.37, 44.09], [3.83, 3.54, 42.17], [2.31, 5.37, 41.64], [4.91, 3.54, 41.59], [0.81, 7.21, 41.02], [2.81, 5.42, 39.23], [1.28, 3.5, 38.62], [3.87, 5.34, 38.62], [4.93, 5.25, 38.02], [1.61, 3.59, 36.21], [0.08, 5.34, 35.6], [2.67, 3.5, 35.6], [3.73, 7.09, 34.99], [0.4, 5.42, 33.18], [4.06, 3.5, 32.58], [1.46, 5.34, 32.58], [2.53, 5.25, 31.97], [4.54, 3.46, 30.14], [3.06, 5.33, 29.58], [0.47, 3.53, 29.6], [1.44, 7.08, 28.98], [3.41, 5.5, 27.05], [2.06, 3.42, 26.62], [4.42, 5.14, 26.47], [0.27, 4.8, 25.88], [4.88, 9.05, 45.1], [3.47, 7.21, 44.54], [0.81, 9.05, 44.6], [1.93, 9.05, 44.09], [3.83, 7.21, 42.17], [2.31, 9.05, 41.64], [4.91, 7.21, 41.59], [0.81, 10.89, 41.02], [2.81, 9.1, 39.23], [1.28, 7.17, 38.62], [3.87, 9.02, 38.62], [4.93, 8.93, 38.02], [1.61, 7.26, 36.21], [0.08, 9.01, 35.6], [2.67, 7.18, 35.6], [3.73, 10.77, 34.99], [0.4, 9.1, 33.18], [4.06, 7.17, 32.58], [1.46, 9.02, 32.58], [2.53, 8.93, 31.97], [4.52, 7.15, 30.23], [2.98, 8.94, 29.64], [0.39, 7.11, 29.62], [1.51, 10.68, 29.1], [3.28, 8.8, 27.26], [1.49, 7.08, 26.6], [4.34, 9.05, 26.74], [0.24, 9.27, 26.17]], "largest_force_eV_per_A": 0.061}, "notes_on_the_results": {"warnings": ["The interface has rearranged, moving an atom of N in CaCN₂ by 1.3 Å. The work includes that, and another search could end elsewhere."]}, "run_times": ["structure search with the learned potential PET-MAD and D3 (180 atoms): 467 s on 16 vCPUs (AMD EPYC).", "r²SCAN+rVV10 potentials and edges of a bulk crystal in our DFT code, 2 runs (4 atoms): 5 to 6 s each on 16 vCPUs (AMD EPYC, Intel Xeon).", "HSE06 band edges of a bulk crystal in our DFT code, 2 runs (4 atoms): 8 to 9 s each on 16 vCPUs (Intel Xeon).", "r²SCAN+rVV10 relaxation of a slab in our DFT code, 3 runs (84 to 180 atoms): 61 to 421 s each on 16 vCPUs (AMD EPYC, Intel Xeon).", "r²SCAN+rVV10 single point of a slab in our DFT code, 3 runs (84 to 180 atoms): 27 to 142 s each on 16 vCPUs (AMD EPYC, Intel Xeon)."]}